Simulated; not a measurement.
{"step": "Ru(cyclo[CCHCHCHCH])* → Ru* + cyclo[CCHCHCHCH]*", "face": "Ru(0001)", "method": "r²SCAN+rVV10 single points in two plane-wave PAW programs, our DFT code and VASP 6.6.1 (at 600 eV, mostly on its GW or hard potentials, with real-space projectors and from a rough start in RPBE), on a saddle and the minima on its two sides, as rev-vdW-DF2 made them from a learned potential's path. They share the slab of 64 atoms, the k-mesh and the smearing. Both values are without spin, so that they can be compared. rev-vdW-DF2 found no moment at the saddle, though r²SCAN may have a lower, magnetic state. The minima needn't be the lowest states of the reactants and products, and a star marks what is adsorbed. This tests the programs, and says nothing of the functional's own error.", "bonded": {"before": "Ru to 3 Ru; C to 1 Ru (×5)", "top": "Ru to 3 Ru; C to 1 Ru (×3)", "after": "Ru to 3 Ru; C to 3 Ru; C to 1 Ru (×4)"}, "top_above_the_minimum_before_it_eV": {"our DFT code": 0.894, "VASP": 0.896, "difference": "0.002 eV, 0.2% of their mean size"}, "top_above_the_minimum_after_it_eV": {"our DFT code": 0.205, "VASP": 0.206, "difference": "0.001 eV, 0.5% of their mean size"}, "run_times": ["r²SCAN+rVV10 single point on a slab in our DFT code, with a search for lower electronic states, 3 runs (74 atoms): 135 to 177 s each on 16 vCPUs (AMD EPYC)."]}